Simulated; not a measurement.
{"series": "Ordered monolayers: R = ethyl; bare monoclinic ZrO₂(-111); 4.51 molecules per nm²", "what_changes": "the head", "about": "These values are gathered from the members' own records, and the series may have further members that aren't given here. A pair of members is compared in the methods that have both. The methods disagree on it if two put it in opposite orders, each by more than any stated margin, and it's otherwise too close to tell if one is within that margin. Signs are counted likewise. A percentage is null where the mean size is within the margin. Agreement between methods doesn't show that they're right.", "quantities": [{"quantity": "the energy of the equation, per molecule, in eV", "methods_and_checks": ["Plane-wave PAW DFT in VASP 6.6.1, at 0 K with no vibrations. rev-vdW-DF2 relaxed the structures, and r²SCAN+rVV10, optB88-vdW and BEEF-vdW are single points on those. These calculations missed our marks against measured monolayers, as their changes of work function are off by 69 to 87%, mostly too negative, and their energies are unchecked. A second, harder search of 55 random layers found a packing over 0.1 eV lower for 3 of them, by up to 0.3 eV (16%). It moved their changes of work function, which depend strongly on the packing, by about 0.14 eV (12%) on average, and by up to 1.6 eV."], "members": [{"member": "R–COOH → RCOO* + H*", "rev-vdW-DF2": -1.97, "r²SCAN+rVV10": -2.2, "optB88-vdW": -2.15, "BEEF-vdW": -1.56}, {"member": "R–PO(OH)₂ → RPO₃H* + H*", "note": "A proton has passed between the cell's heads, which hold 0 and 2 acidic H, so the equation gives only their average form.", "rev-vdW-DF2": -2.74, "r²SCAN+rVV10": -3.01, "optB88-vdW": -2.94, "BEEF-vdW": -2.13}, {"member": "R–SH → RS* + H*", "note": "Protons moved as it relaxed. In each cell the molecules have given 1 to the face, where by the equation they give 2. The values are of the relaxed structure.", "rev-vdW-DF2": -1.21, "r²SCAN+rVV10": -1.35, "optB88-vdW": -1.31, "BEEF-vdW": -0.81}], "agreement": {"margin": 0.1, "all methods": {"on_each_member's_sign": {"agree": 3, "disagree": 0}, "on_each_pair's_order": {"agree": 3, "disagree": 0}}, "r²SCAN+rVV10 against rev-vdW-DF2": {"on_each_member's_sign": {"agree": 3, "disagree": 0}, "on_each_pair's_order": {"agree": 3, "disagree": 0}, "mean_difference": -0.213, "mean_absolute_difference_as_percent_of_the_mean_size": 10.8, "mean_absolute_difference_in_changes_between_members_as_percent_of_their_mean_size": 8.5}, "optB88-vdW against rev-vdW-DF2": {"on_each_member's_sign": {"agree": 3, "disagree": 0}, "on_each_pair's_order": {"agree": 3, "disagree": 0}, "mean_difference": -0.16, "mean_absolute_difference_as_percent_of_the_mean_size": 8.1, "mean_absolute_difference_in_changes_between_members_as_percent_of_their_mean_size": 6.5}, "BEEF-vdW against rev-vdW-DF2": {"on_each_member's_sign": {"agree": 3, "disagree": 0}, "on_each_pair's_order": {"agree": 3, "disagree": 0}, "mean_difference": 0.473, "mean_absolute_difference_as_percent_of_the_mean_size": 24.0, "mean_absolute_difference_in_changes_between_members_as_percent_of_their_mean_size": 13.7}}}, {"quantity": "the change of work function, in eV", "methods_and_checks": ["Plane-wave PAW DFT in VASP 6.6.1, at 0 K with no vibrations. rev-vdW-DF2 relaxed the structures, and r²SCAN+rVV10, optB88-vdW and BEEF-vdW are single points on those. These calculations missed our marks against measured monolayers, as their changes of work function are off by 69 to 87%, mostly too negative, and their energies are unchecked. A second, harder search of 55 random layers found a packing over 0.1 eV lower for 3 of them, by up to 0.3 eV (16%). It moved their changes of work function, which depend strongly on the packing, by about 0.14 eV (12%) on average, and by up to 1.6 eV."], "members": [{"member": "R–COOH → RCOO* + H*", "rev-vdW-DF2": -0.91, "r²SCAN+rVV10": -0.87, "optB88-vdW": -0.9, "BEEF-vdW": -0.79}, {"member": "R–PO(OH)₂ → RPO₃H* + H*", "note": "A proton has passed between the cell's heads, which hold 0 and 2 acidic H, so the equation gives only their average form.", "rev-vdW-DF2": -1.14, "r²SCAN+rVV10": -1.08, "optB88-vdW": -1.13, "BEEF-vdW": -1.03}, {"member": "R–SH → RS* + H*", "note": "Protons moved as it relaxed. In each cell the molecules have given 1 to the face, where by the equation they give 2. The values are of the relaxed structure.", "rev-vdW-DF2": -1.44, "r²SCAN+rVV10": -1.44, "optB88-vdW": -1.43, "BEEF-vdW": -1.35}], "agreement": {"margin": 0.3, "all methods": {"on_each_member's_sign": {"agree": 3, "disagree": 0}, "on_each_pair's_order": {"agree": 1, "disagree": 0, "too_close_to_tell": 2}}, "r²SCAN+rVV10 against rev-vdW-DF2": {"on_each_member's_sign": {"agree": 3, "disagree": 0}, "on_each_pair's_order": {"agree": 1, "disagree": 0, "too_close_to_tell": 2}, "mean_difference": 0.0333, "mean_absolute_difference_as_percent_of_the_mean_size": 2.9, "mean_absolute_difference_in_changes_between_members_as_percent_of_their_mean_size": 11.3}, "optB88-vdW against rev-vdW-DF2": {"on_each_member's_sign": {"agree": 3, "disagree": 0}, "on_each_pair's_order": {"agree": 1, "disagree": 0, "too_close_to_tell": 2}, "mean_difference": 0.01, "mean_absolute_difference_as_percent_of_the_mean_size": 0.9, "mean_absolute_difference_in_changes_between_members_as_percent_of_their_mean_size": 0.0}, "BEEF-vdW against rev-vdW-DF2": {"on_each_member's_sign": {"agree": 3, "disagree": 0}, "on_each_pair's_order": {"agree": 1, "disagree": 0, "too_close_to_tell": 2}, "mean_difference": 0.107, "mean_absolute_difference_as_percent_of_the_mean_size": 9.2, "mean_absolute_difference_in_changes_between_members_as_percent_of_their_mean_size": 5.7}}}]}